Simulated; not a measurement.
{"material": "P6/mmm MgB₂(10-10) on Immm LiC(101)", "family": "metals on semiconductors and insulators", "design": {"substrate": "LiC", "film": "MgB2", "fit": 1}, "method": "One abrupt interface between two stoichiometric slabs in vacuum, at 0 K, with the film strained to the substrate. Indices are on the axes of each space group's standard setting. Each crystal was relaxed beforehand in r²SCAN+rVV10 in VASP. The learned potential PET-MAD ranked its faces and endings, and with D3 chose the arrangement, and but for magnetic metals and some other magnets set the film's thinning and inner displacements and each slab's far face, which DFT holds as they are. r²SCAN+rVV10 in our DFT code (PAW, 480 eV, dipole correction) relaxed up to 6 Å on each side of the interface, and the same atoms of each slab alone, for up to three pairs of endings. The values are those of the pair with the highest work of separation less the cost of its two cuts, which is the potential's less what the bare slabs gain in DFT. Band edges are those of the unstrained bulk crystals in HSE06, plus any spin–orbit shift from r²SCAN in VASP, lined up by the atoms' potentials in each slab's middle, and followed to the interface along any field there.", "check_against_measurements": {"summary": "The barriers were compared with published measurements on 249 pairs, whatever face was measured and with a pair's two barriers related by its measured gap, and were 0.45 eV off for electrons and 0.53 for holes (root mean square), with the largest misses on wide gaps. Their differences between two substrates under one metal beat predicting none, though for electrons only narrowly without the gaps of over 5 eV, but those between two metals on one substrate didn't: they were 0.44 eV off against 0.38, though 70% of those measured at 0.2 eV or more had the right sign. The works were compared with those of 62 pairs, mostly from liquid drops on ceramics or glass and then raised by 28% (the median by which the solid metals' calculated surface energies exceed their liquids' measured surface tensions), and were 0.76 J/m² too high on average, most of all on nitrides, SiC and diamond, and their differences were worse than predicting none (1.04 against 0.54 J/m²). The dipole is unchecked. Where two metals' barriers were calculated to differ by 0.65 eV or more, the measured difference was typically a third of that, so a ranking of metals is the calculation's, and may not hold in real contacts. The 25 electron barriers that were calculated at 0.6 eV or less, with 1.5 eV or more for holes, were 0.5 eV too low on average. About a fifth of the library was added after this comparison: most of its magnets, ordered alloys and semimetals, every crystal of over 24 atoms, and those with Pr, Nd or a noble gas. Eleven electron barriers with those metals, seven of them Cr's, were then 0.77 eV off, or 0.43 without Cr on BN, which was 2.2 eV too low. Three more were stopped unfinished.", "properties": {"electron barrier": {"bar": "missed, with an error in a change of substrate of 0.63 eV, against a bar of 0.40 and 1.31 for predicting no change", "least_change_taken_as_resolved": "0.65 eV"}, "hole barrier": {"bar": "missed, with an error in a change of substrate of 0.80 eV, against a bar of 0.40 and 1.71 for predicting no change", "least_change_taken_as_resolved": "0.8 eV"}}, "failed": {"a barrier's change between two metals on one substrate": "an error of 0.44 eV, against a bar of 0.40 and 0.38 for predicting no change", "work of separation": "an error in a change of 1.04 J/m², against a bar of 0.45 and 0.54 for predicting no change"}}, "known_limit": "Against measurements of liquid metals on crystals with a gap, this method's works of separation did worse than predicting no change. They are those of ideal, clean faces, and can be many times the measured ones, above all on diamond, SiC and nitrides. Our DFT code often warns that a k-mesh, which is shifted off Γ, lacks the crystal's symmetry. For 107 bulk crystals with that warning, the HSE06 gaps were within 0.1 eV of VASP's. Its effect on the slabs is untested.", "warnings": ["Nothing tests how far the two crystals would react in time, or whether this interface could be grown. Other faces, endings or oxygen contents can give very different values."], "caution": "Some of these results are doubtful; see the notes after them.", "substrate": {"formula": "LiC", "space_group": "Immm", "lattice_lengths_A": [3.582, 4.812, 5.329], "face": "(101)", "cells_in_the_ending": 1, "outer_planes_before_relaxing": "Li, C₂ at 0.7 Å, Li at 1.4 Å, Li at 3.0 Å", "on_the_relaxed_bare_face": "each element's outermost atom lies at a depth of 0.0 Å for Li and 0.5 Å for C", "hse06_gap_eV": 4.64, "r2scan_rvv10_gap_without_spin_orbit_coupling_eV": 3.68, "spin_orbit_coupling_included": false, "bare_ionisation_energy_eV": 6.39, "bare_electron_affinity_eV": 1.75}, "film": {"formula": "MgB2", "space_group": "P6/mmm", "lattice_lengths_A": [3.068, 3.068, 3.491], "face": "(10-10)", "cells_in_the_ending": 1, "outer_planes_before_relaxing": "B, B at 0.9 Å, Mg at 1.8 Å, B at 2.7 Å", "on_the_relaxed_bare_face": "each element's outermost atom lies at a depth of 0.0 Å for B and 1.5 Å for Mg", "note": "The lattice lengths are the unstrained crystal's, and the bare levels the strained film's.", "bare_work_function_eV": 4.91}, "fit": "4 cells of MgB₂(10-10) on 3 of LiC(101), with [1-210] along [10-1], in 46.3 Å² and 144 atoms; the film is strained by +4.7% and +3.4% in the plane and −0.9% along its normal", "values": {"electron_barrier_eV": 0.64, "hole_barrier_eV": 4.0, "work_of_separation_J_per_m2": 2.03, "shortest_distance_across_A": 1.52, "interface_dipole_eV": 2.53}, "standard_errors": {}, "definitions": {"electron_barrier_eV": "The substrate's conduction edge less the Fermi level.", "hole_barrier_eV": "The Fermi level less the substrate's valence edge.", "work_of_separation_J_per_m2": "The energy to part the interface into two relaxed slabs, with the film still strained.", "shortest_distance_across_A": "The shortest distance between an atom of the substrate and one of the film.", "interface_dipole_eV": "How far joining raises the film's levels against the substrate's, from where a common vacuum level puts them."}, "search": ["the learned potential PET-MAD, with D3's dispersion, relaxed 32 placings of 2 pairs of endings, and has a work of separation of 2.68 J/m² for this one", "LiC ends, before relaxing and in one cell of its face, in Li, C₂ at 0.7 Å, Li at 1.4 Å, Li at 3.0 Å", "MgB₂ ends, before relaxing and in one cell of its face, in B, B at 0.9 Å, Mg at 1.8 Å, B at 2.7 Å"], "other_endings": [], "bonding": "shortest distance across 1.52 Å (B–C, the film's atom first); contacts within 1.17 times their covalent radii and 0.7 Å of both atoms' shortest: B–C 8.6 per nm² at 1.52–1.71 Å, B–Li 8.6 per nm² at 2.32–2.46 Å, Mg–Li 8.6 per nm² at 2.81–2.99 Å", "structure": {"cell_A": [[-5.138, 3.851, 0.0], [-1.76, -7.701, 0.0], [0.0, 0.0, 46.08]], "symbols": "Li C C Li Li C C Li Li C C Li Li C C Li Li C C Li Li C C Li Li C C Li Li C C Li Li C C Li Li C C Li Li C C Li Li C C Li Li C C Li Li C C Li Li C C Li Li C C Li Li C C Li Li C C Li Li C C Li Li C C Li Li C C Li Mg B B Mg B B Mg B B Mg B B Mg B B Mg B B Mg B B Mg B B Mg B B Mg B B Mg B B Mg B B Mg B B Mg B B Mg B B Mg B B Mg B B Mg B B Mg B B Mg B B", "substrate_atoms": 84, "positions_from_the_learned_potential_A": [[-2.41, -1.2, 6.69], [-1.11, -2.95, 7.21], [-5.5, 1.9, 7.21], [-4.18, 0.13, 7.92], [-0.88, -2.35, 9.47], [-0.66, -0.28, 10.2], [-2.8, -3.13, 10.2], [-2.58, -1.07, 10.9], [-4.42, 0.31, 12.45], [-3.08, -1.48, 13.16], [-2.32, -0.48, 13.16], [-0.98, -2.27, 13.87], [-2.82, -0.89, 15.42], [-1.48, -2.68, 16.13], [-0.73, -1.68, 16.13], [-4.52, 0.38, 16.84], [-1.23, -2.09, 18.39], [-1.0, -0.03, 19.1], [-3.14, -2.88, 19.1], [-2.92, -0.82, 19.81], [-4.8, 0.57, 21.32], [-3.42, -1.21, 21.96], [-2.69, -0.21, 22.1], [-1.34, -2.08, 22.75], [-3.41, -1.01, 24.08], [-1.79, -2.27, 24.83], [-1.39, -1.71, 25.87], [-5.85, 0.1, 26.4], [-5.3, -5.05, 6.69], [-2.24, 0.9, 7.21], [-3.25, -5.8, 7.21], [-1.92, -7.57, 7.92], [-2.01, 1.5, 9.47], [-3.55, -4.13, 10.2], [-3.93, 0.72, 10.2], [-5.46, -4.92, 10.9], [-0.41, 0.31, 12.45], [-4.2, 2.37, 13.16], [-5.21, -4.33, 13.16], [-2.1, 1.58, 13.87], [-3.95, 2.96, 15.42], [-2.6, 1.17, 16.13], [-3.61, -5.53, 16.13], [-2.26, -7.32, 16.84], [-2.35, 1.76, 18.39], [-3.89, -3.88, 19.1], [-4.27, 0.97, 19.1], [-4.04, 3.03, 19.81], [-0.74, 0.54, 21.38], [-4.54, 2.63, 22.24], [-5.56, -4.06, 22.2], [-2.5, 1.83, 22.65], [-5.54, -4.06, 24.55], [-2.98, 1.68, 26.32], [-3.98, -5.08, 25.85], [-2.78, -6.84, 26.51], [-1.28, -5.05, 6.69], [-5.12, -2.95, 7.21], [-4.37, -1.95, 7.21], [-3.05, -3.72, 7.92], [-4.89, -2.35, 9.47], [-4.68, -0.28, 10.2], [-1.67, -6.98, 10.2], [-1.45, -4.92, 10.9], [-3.3, -3.54, 12.45], [-1.95, -5.33, 13.16], [-1.2, -4.33, 13.16], [-4.99, -2.27, 13.87], [-1.7, -4.74, 15.42], [-5.49, -2.68, 16.13], [-4.74, -1.68, 16.13], [-3.39, -3.47, 16.84], [-5.24, -2.09, 18.39], [-5.02, -0.03, 19.1], [-2.01, -6.73, 19.1], [-1.79, -4.67, 19.81], [-3.66, -3.29, 21.31], [-2.38, -5.05, 22.12], [-1.59, -4.09, 22.0], [-5.38, -1.92, 22.6], [-2.25, -4.37, 24.3], [-5.67, -2.11, 25.86], [-5.32, -1.74, 24.71], [-3.51, -1.99, 26.48], [-2.19, -2.81, 39.39], [-4.96, 1.52, 38.49], [-1.1, -1.37, 37.75], [-0.9, -3.78, 36.79], [-1.1, -1.37, 35.95], [-2.39, -0.41, 35.1], [-2.18, -2.82, 34.22], [-4.96, 1.52, 33.34], [-1.1, -1.37, 32.47], [-0.9, -3.78, 31.61], [-1.11, -1.38, 30.72], [-2.4, -0.42, 29.86], [-2.2, -2.84, 28.98], [-4.98, 1.52, 28.12], [-1.12, -1.39, 27.34], [-1.78, -7.63, 39.39], [-4.55, -3.29, 38.49], [-5.84, -2.33, 37.75], [-5.63, -4.74, 36.79], [-5.83, -2.34, 35.95], [-1.98, -5.22, 35.1], [-1.78, -7.63, 34.22], [-4.55, -3.3, 33.34], [-5.84, -2.33, 32.47], [-5.64, -4.73, 31.61], [-5.83, -2.32, 30.72], [-1.98, -5.2, 29.86], [-6.89, -3.8, 28.97], [-4.54, -3.31, 28.11], [-5.83, -2.34, 27.35], [-4.76, -0.89, 39.39], [-2.39, -0.4, 38.49], [-3.67, 0.56, 37.75], [-3.47, -1.85, 36.79], [-3.67, 0.55, 35.95], [-4.95, 1.52, 35.1], [-4.75, -0.89, 34.22], [-2.39, -0.41, 33.34], [-3.67, 0.55, 32.47], [-3.48, -1.85, 31.61], [-3.68, 0.54, 30.73], [-4.97, 1.5, 29.86], [-4.75, -0.87, 28.96], [-2.38, -0.41, 28.1], [-3.59, 0.7, 27.3], [-4.35, -5.7, 39.39], [-1.98, -5.22, 38.49], [-3.27, -4.26, 37.75], [-3.06, -6.66, 36.79], [-3.26, -4.26, 35.95], [-4.55, -3.3, 35.1], [-4.35, -5.7, 34.22], [-1.98, -5.22, 33.34], [-3.27, -4.26, 32.47], [-3.06, -6.67, 31.61], [-3.25, -4.25, 30.74], [-4.53, -3.29, 29.86], [-4.36, -5.7, 29.07], [-2.0, -5.22, 28.09], [-3.38, -4.4, 27.27]], "relaxed_positions_A": [[-2.41, -1.2, 6.69], [-1.11, -2.95, 7.21], [-5.5, 1.9, 7.21], [-4.18, 0.13, 7.92], [-0.88, -2.35, 9.47], [-0.66, -0.28, 10.2], [-2.8, -3.13, 10.2], [-2.58, -1.07, 10.9], [-4.42, 0.31, 12.45], [-3.08, -1.48, 13.16], [-2.32, -0.48, 13.16], [-0.98, -2.27, 13.87], [-2.82, -0.89, 15.42], [-1.48, -2.68, 16.13], [-0.73, -1.68, 16.13], [-4.52, 0.38, 16.84], [-1.23, -2.09, 18.39], [-1.0, -0.03, 19.1], [-3.14, -2.88, 19.1], [-2.92, -0.82, 19.81], [-4.8, 0.59, 21.35], [-3.42, -1.21, 21.97], [-2.7, -0.2, 22.12], [-1.34, -2.07, 22.78], [-3.38, -0.94, 24.16], [-1.74, -2.23, 24.82], [-1.35, -1.7, 25.89], [-5.79, 0.12, 26.41], [-5.3, -5.05, 6.69], [-2.24, 0.9, 7.21], [-3.25, -5.8, 7.21], [-1.92, -7.57, 7.92], [-2.01, 1.5, 9.47], [-3.55, -4.13, 10.2], [-3.93, 0.72, 10.2], [-5.46, -4.92, 10.9], [-0.41, 0.31, 12.45], [-4.2, 2.37, 13.16], [-5.21, -4.33, 13.16], [-2.1, 1.58, 13.87], [-3.95, 2.96, 15.42], [-2.6, 1.17, 16.13], [-3.61, -5.53, 16.13], [-2.26, -7.32, 16.84], [-2.35, 1.76, 18.39], [-3.89, -3.88, 19.1], [-4.27, 0.97, 19.1], [-4.04, 3.03, 19.81], [-0.75, 0.55, 21.41], [-4.53, 2.61, 22.17], [-5.56, -4.07, 22.2], [-2.48, 1.83, 22.76], [-5.48, -4.08, 24.72], [-2.95, 1.62, 26.28], [-3.93, -5.14, 25.84], [-2.75, -6.87, 26.5], [-1.28, -5.05, 6.69], [-5.12, -2.95, 7.21], [-4.37, -1.95, 7.21], [-3.05, -3.72, 7.92], [-4.89, -2.35, 9.47], [-4.68, -0.28, 10.2], [-1.67, -6.98, 10.2], [-1.45, -4.92, 10.9], [-3.3, -3.54, 12.45], [-1.95, -5.33, 13.16], [-1.2, -4.33, 13.16], [-4.99, -2.27, 13.87], [-1.7, -4.74, 15.42], [-5.49, -2.68, 16.13], [-4.74, -1.68, 16.13], [-3.39, -3.47, 16.84], [-5.24, -2.09, 18.39], [-5.02, -0.03, 19.1], [-2.01, -6.73, 19.1], [-1.79, -4.67, 19.81], [-3.67, -3.28, 21.36], [-2.37, -5.06, 22.11], [-1.58, -4.09, 22.0], [-5.39, -1.94, 22.66], [-2.24, -4.37, 24.37], [-5.63, -2.11, 25.89], [-5.3, -1.75, 24.72], [-3.46, -2.01, 26.51], [-2.15, -2.83, 39.46], [-4.92, 1.5, 38.56], [-1.07, -1.39, 37.82], [-0.86, -3.8, 36.85], [-1.06, -1.39, 36.01], [-2.35, -0.43, 35.16], [-2.15, -2.84, 34.29], [-4.92, 1.5, 33.41], [-1.06, -1.39, 32.53], [-0.87, -3.8, 31.65], [-1.1, -1.39, 30.75], [-2.36, -0.43, 29.9], [-2.17, -2.86, 29.01], [-4.95, 1.51, 28.14], [-1.1, -1.4, 27.37], [-1.75, -7.65, 39.46], [-4.51, -3.31, 38.56], [-5.8, -2.35, 37.82], [-5.6, -4.76, 36.85], [-5.8, -2.36, 36.01], [-1.94, -5.24, 35.16], [-1.74, -7.65, 34.29], [-4.51, -3.32, 33.41], [-5.8, -2.35, 32.53], [-5.61, -4.75, 31.65], [-5.8, -2.34, 30.73], [-1.95, -5.23, 29.89], [-6.86, -3.81, 28.99], [-4.5, -3.33, 28.11], [-5.8, -2.35, 27.37], [-4.72, -0.91, 39.46], [-2.35, -0.42, 38.56], [-3.64, 0.54, 37.82], [-3.43, -1.87, 36.85], [-3.63, 0.53, 36.01], [-4.92, 1.5, 35.16], [-4.72, -0.91, 34.29], [-2.35, -0.43, 33.41], [-3.63, 0.53, 32.53], [-3.44, -1.87, 31.65], [-3.65, 0.55, 30.76], [-4.93, 1.49, 29.9], [-4.7, -0.88, 28.99], [-2.36, -0.42, 28.12], [-3.57, 0.68, 27.31], [-4.32, -5.72, 39.46], [-1.94, -5.24, 38.56], [-3.23, -4.28, 37.82], [-3.03, -6.68, 36.85], [-3.23, -4.28, 36.01], [-4.51, -3.32, 35.16], [-4.31, -5.72, 34.29], [-1.94, -5.24, 33.41], [-3.23, -4.28, 32.53], [-3.02, -6.69, 31.65], [-3.23, -4.29, 30.76], [-4.5, -3.32, 29.89], [-4.33, -5.73, 29.07], [-1.97, -5.24, 28.1], [-3.34, -4.42, 27.29]], "largest_force_eV_per_A": 0.055}, "notes_on_the_results": {"warnings": ["The joined cell has rearranged, moving an atom of Li in LiC by 1.4 Å, and another search could end elsewhere."]}, "run_times": ["structure search with the learned potential PET-MAD and D3 (144 atoms): 359 s on 16 vCPUs (AMD EPYC).", "r²SCAN+rVV10 potentials and edges of a bulk crystal in our DFT code (4 atoms): 5 s on 16 vCPUs (AMD EPYC).", "HSE06 band edges of a bulk crystal in our DFT code (4 atoms): 4 s on 16 vCPUs (AMD EPYC).", "r²SCAN+rVV10 relaxation of a slab in our DFT code, 3 runs (60 to 144 atoms): 46 to 264 s each on 16 vCPUs (Intel Xeon).", "r²SCAN+rVV10 single point of a slab in our DFT code, 3 runs (60 to 144 atoms): 63 to 239 s each on 16 vCPUs (AMD EPYC, Intel Xeon)."]}